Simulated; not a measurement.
{"material": "Cmcm TiSi₂(010) on R3m InSe(0001)", "family": "metals on semiconductors and insulators", "design": {"substrate": "InSe R3m", "film": "TiSi2 Cmcm", "fit": 1}, "method": "One abrupt interface between two stoichiometric slabs in vacuum, at 0 K, with the film strained to the substrate. Indices are on the axes of each space group's standard setting. Each crystal was relaxed beforehand in r²SCAN+rVV10 in VASP. The learned potential PET-MAD ranked its faces and endings, and with D3 chose the arrangement, and but for magnetic metals and some other magnets set the film's thinning and inner displacements and each slab's far face, which DFT holds as they are. r²SCAN+rVV10 in our DFT code (PAW, 480 eV, dipole correction) relaxed up to 6 Å on each side of the interface, and the same atoms of each slab alone, for up to three pairs of endings. The values are those of the pair with the highest work of separation less the cost of its two cuts, which is the potential's less what the bare slabs gain in DFT. Band edges are those of the unstrained bulk crystals in HSE06, plus any spin–orbit shift from r²SCAN in VASP, lined up by the atoms' potentials in each slab's middle, and followed to the interface along any field there.", "check_against_measurements": {"summary": "The barriers were compared with published measurements on 249 pairs, whatever face was measured and with a pair's two barriers related by its measured gap, and were 0.45 eV off for electrons and 0.53 for holes (root mean square), with the largest misses on wide gaps. Their differences between two substrates under one metal beat predicting none, though for electrons only narrowly without the gaps of over 5 eV, but those between two metals on one substrate didn't: they were 0.44 eV off against 0.38, though 70% of those measured at 0.2 eV or more had the right sign. The works were compared with those of 62 pairs, mostly from liquid drops on ceramics or glass and then raised by 28% (the median by which the solid metals' calculated surface energies exceed their liquids' measured surface tensions), and were 0.76 J/m² too high on average, most of all on nitrides, SiC and diamond, and their differences were worse than predicting none (1.04 against 0.54 J/m²). The dipole is unchecked. Where two metals' barriers were calculated to differ by 0.65 eV or more, the measured difference was typically a third of that, so a ranking of metals is the calculation's, and may not hold in real contacts. The 25 electron barriers that were calculated at 0.6 eV or less, with 1.5 eV or more for holes, were 0.5 eV too low on average. About a fifth of the library was added after this comparison: most of its magnets, ordered alloys and semimetals, every crystal of over 24 atoms, and those with Pr, Nd or a noble gas. Eleven electron barriers with those metals, seven of them Cr's, were then 0.77 eV off, or 0.43 without Cr on BN, which was 2.2 eV too low. Three more were stopped unfinished.", "properties": {"electron barrier": {"bar": "missed, with an error in a change of substrate of 0.63 eV, against a bar of 0.40 and 1.31 for predicting no change", "least_change_taken_as_resolved": "0.65 eV"}, "hole barrier": {"bar": "missed, with an error in a change of substrate of 0.80 eV, against a bar of 0.40 and 1.71 for predicting no change", "least_change_taken_as_resolved": "0.8 eV"}}, "failed": {"a barrier's change between two metals on one substrate": "an error of 0.44 eV, against a bar of 0.40 and 0.38 for predicting no change", "work of separation": "an error in a change of 1.04 J/m², against a bar of 0.45 and 0.54 for predicting no change"}}, "known_limit": "Against measurements of liquid metals on crystals with a gap, this method's works of separation did worse than predicting no change. They are those of ideal, clean faces, and can be many times the measured ones, above all on diamond, SiC and nitrides. Our DFT code often warns that a k-mesh, which is shifted off Γ, lacks the crystal's symmetry. For 107 bulk crystals with that warning, the HSE06 gaps were within 0.1 eV of VASP's. Its effect on the slabs is untested.", "warnings": ["Nothing tests how far the two crystals would react in time, or whether this interface could be grown. Other faces, endings or oxygen contents can give very different values."], "caution": "Some of these results are doubtful; see the notes after them.", "substrate": {"formula": "InSe", "space_group": "R3m", "lattice_lengths_A": [4.022, 4.022, 25.297], "face": "(0001)", "cells_in_the_ending": 1, "outer_planes_before_relaxing": "Se, In at 1.3 Å", "on_the_relaxed_bare_face": "each element's outermost atom lies at a depth of 0.0 Å for Se and 1.3 Å for In", "hse06_gap_eV": 1.12, "r2scan_rvv10_gap_without_spin_orbit_coupling_eV": 0.8, "spin_orbit_coupling_included": true, "bare_ionisation_energy_eV": 5.68, "bare_electron_affinity_eV": 4.56}, "film": {"formula": "TiSi2", "space_group": "Cmcm", "lattice_lengths_A": [3.522, 13.501, 3.563], "face": "(010)", "cells_in_the_ending": 1, "outer_planes_before_relaxing": "Ti, Si at 0.6 Å, Si at 2.2 Å, Ti at 2.8 Å", "on_the_relaxed_bare_face": "each element's outermost atom lies at a depth of 0.0 Å for Si and 0.6 Å for Ti", "note": "The lattice lengths are the unstrained crystal's, and the bare levels the strained film's.", "bare_work_function_eV": 4.12}, "fit": "8 cells of TiSi₂(010) on 7 of InSe(0001), with [100] along [10-10], in 98.1 Å² and 180 atoms; the film is strained by −1.1% and −1.2% in the plane and +0.7% along its normal", "values": {"electron_barrier_eV": 0.0, "hole_barrier_eV": 1.12, "work_of_separation_J_per_m2": 0.98, "shortest_distance_across_A": 2.6, "interface_dipole_eV": -0.44}, "standard_errors": {"electron_barrier_eV": 0.2, "hole_barrier_eV": 0.2, "interface_dipole_eV": 0.2}, "definitions": {"electron_barrier_eV": "The substrate's conduction edge less the Fermi level.", "hole_barrier_eV": "The Fermi level less the substrate's valence edge.", "work_of_separation_J_per_m2": "The energy to part the interface into two relaxed slabs, with the film still strained.", "shortest_distance_across_A": "The shortest distance between an atom of the substrate and one of the film.", "interface_dipole_eV": "How far joining raises the film's levels against the substrate's, from where a common vacuum level puts them.", "standard_errors": "Rough allowances for tied endings, a field in a slab, charge in r²SCAN's bands or a semimetal's gap on the k-mesh. They aren't statistical, and leave out the method's own error."}, "search": ["the learned potential PET-MAD, with D3's dispersion, relaxed 30 placings of 3 pairs of endings, and has a work of separation of 1.26 J/m² for this one", "InSe ends, before relaxing and in one cell of its face, in Se, In at 1.3 Å", "TiSi₂ ends, before relaxing and in one cell of its face, in Ti, Si at 0.6 Å, Si at 2.2 Å, Ti at 2.8 Å"], "other_endings": ["in the same DFT with TiSi₂ ending in Si, Ti at 0.6 Å, Si₂ at 2.6 Å, which ranks 0.53 J/m² behind: electron barrier −0.32 eV, hole barrier 1.44 eV, dipole +0.02 eV and work of separation 0.34 J/m², with a bare work function of 4.26 eV for TiSi₂ and Ti–Se nearest across (its joined cell's furthest atom, of Si, moved 0.20 Å; less sure, for charge in r²SCAN's own bands and a negative barrier)", "in the same DFT with TiSi₂ ending in Si₂, Ti at 2.0 Å, Si at 2.6 Å, which ranks 0.70 J/m² behind: electron barrier 0.54 eV, hole barrier 0.58 eV, dipole +0.21 eV and work of separation 0.33 J/m², with a bare work function of 5.31 eV for TiSi₂ and Si–Se nearest across (its joined cell's furthest atom, of Ti, moved 0.10 Å)"], "bonding": "shortest distance across 2.60 Å (Ti–Se, the film's atom first); contacts within 1.17 times their covalent radii and 0.7 Å of both atoms' shortest: Ti–Se 8.2 per nm² at 2.60–2.71 Å", "structure": {"cell_A": [[0.0, 6.966, 0.0], [-14.077, -3.483, 0.0], [0.0, 0.0, 50.4]], "symbols": "Se In In Se Se In In Se Se In In Se Se In In Se Se In In Se Se In In Se Se In In Se Se In In Se Se In In Se Se In In Se Se In In Se Se In In Se Se In In Se Se In In Se Se In In Se Se In In Se Se In In Se Se In In Se Se In In Se Se In In Se Se In In Se Si Si Ti Si Si Ti Si Si Ti Si Si Ti Si Si Ti Si Si Ti Si Si Ti Si Si Ti Si Si Ti Si Si Ti Si Si Ti Si Si Ti Si Si Ti Si Si Ti Si Si Ti Si Si Ti Si Si Ti Si Si Ti Si Si Ti Si Si Ti Si Si Ti Si Si Ti Si Si Ti Si Si Ti Si Si Ti Si Si Ti Si Si Ti Si Si Ti Si Si Ti Si Si Ti Si Si Ti Si Si Ti", "substrate_atoms": 84, "positions_from_the_learned_potential_A": [[-10.05, 3.49, 7.07], [-12.06, 2.33, 8.35], [-12.07, 2.32, 11.14], [-8.04, 0.0, 12.41], [-12.07, 2.32, 15.52], [-10.06, 1.16, 16.79], [-10.06, 1.16, 19.57], [-12.07, 2.32, 20.85], [-10.06, 1.16, 23.95], [-12.07, -0.0, 25.2], [-14.03, 3.43, 28.06], [-10.07, 1.1, 29.34], [-6.03, 3.49, 7.07], [-8.04, 2.33, 8.35], [-8.04, 2.32, 11.14], [-4.02, 0.0, 12.41], [-8.04, 2.32, 15.52], [-6.03, 1.16, 16.79], [-6.03, 1.16, 19.57], [-8.04, 2.32, 20.85], [-6.03, 1.16, 23.95], [-8.05, 0.0, 25.21], [-9.98, 3.43, 28.03], [-6.0, 1.13, 29.43], [-8.04, 0.01, 7.07], [-10.05, -1.15, 8.35], [-10.06, -1.16, 11.14], [-6.03, 3.48, 12.41], [-10.06, -1.16, 15.52], [-8.04, 4.64, 16.79], [-8.04, 4.64, 19.57], [-10.06, -1.16, 20.85], [-8.04, 4.64, 23.95], [-10.05, 3.49, 25.21], [-12.02, -0.08, 27.99], [-7.88, 4.59, 29.35], [-2.01, 3.49, 7.07], [-4.02, 2.33, 8.35], [-4.02, 2.32, 11.14], [-0.0, 0.0, 12.41], [-4.02, 2.32, 15.52], [-2.01, 1.16, 16.79], [-2.01, 1.16, 19.57], [-4.02, 2.32, 20.85], [-2.01, 1.16, 23.95], [-4.03, 0.01, 25.21], [-5.93, 3.4, 27.99], [-1.94, 1.17, 29.55], [-4.02, 0.01, 7.07], [-6.03, -1.15, 8.35], [-6.03, -1.16, 11.14], [-2.01, 3.48, 12.41], [-6.03, -1.16, 15.52], [-4.02, 4.64, 16.79], [-4.02, 4.64, 19.57], [-6.03, -1.16, 20.85], [-4.02, 4.64, 23.95], [-6.03, 3.48, 25.2], [-7.97, -0.05, 28.03], [-3.9, 4.57, 29.32], [-12.06, 0.01, 7.07], [-14.07, -1.15, 8.35], [-0.0, 2.32, 11.14], [-10.06, 3.48, 12.41], [-0.0, 2.32, 15.52], [-12.07, -2.32, 16.79], [-12.07, -2.32, 19.57], [0.0, 2.32, 20.85], [-12.07, -2.32, 23.95], [-0.0, 0.01, 25.21], [-1.93, 3.37, 27.99], [-11.95, -2.35, 29.44], [-14.07, -3.48, 7.07], [-2.01, 5.81, 8.35], [-2.01, 5.81, 11.14], [-12.07, 0.0, 12.41], [-2.01, 5.81, 15.52], [-14.08, 1.16, 16.79], [0.0, 4.64, 19.57], [-2.01, 5.81, 20.85], [-0.0, 4.64, 23.95], [-2.02, 3.48, 25.2], [-3.91, -0.06, 28.06], [-14.04, 1.08, 29.32], [-8.96, 4.61, 43.33], [-7.2, 2.87, 43.31], [-8.96, 2.87, 41.28], [-7.2, 4.61, 40.78], [-8.96, 1.13, 39.16], [-7.2, 2.87, 38.53], [-8.96, 2.87, 36.56], [-7.2, 4.61, 36.53], [-8.96, 4.61, 34.58], [-7.19, 2.87, 33.91], [-8.96, 2.86, 32.25], [-7.15, 1.12, 31.87], [-5.44, 4.61, 43.33], [-3.68, 2.87, 43.31], [-5.44, 2.87, 41.28], [-3.68, 4.61, 40.78], [-5.44, 1.13, 39.16], [-3.68, 2.87, 38.53], [-5.44, 2.87, 36.56], [-3.68, 4.61, 36.53], [-5.44, 4.61, 34.58], [-3.68, 2.86, 33.92], [-5.43, 2.88, 32.26], [-3.64, 1.12, 31.81], [-1.92, 4.61, 43.33], [-0.16, 2.87, 43.31], [-1.92, 2.87, 41.28], [-0.16, 4.61, 40.78], [-1.92, 1.13, 39.16], [-0.16, 2.87, 38.53], [-1.92, 2.87, 36.57], [-0.16, 4.61, 36.53], [-1.92, 4.61, 34.58], [-0.15, 2.86, 33.92], [-1.92, 2.89, 32.3], [-0.18, 1.13, 31.8], [-12.48, 1.13, 43.33], [-10.72, -0.62, 43.31], [-12.48, -0.62, 41.28], [-10.72, 1.12, 40.78], [-12.48, -2.36, 39.16], [-10.72, -0.61, 38.53], [-12.47, -0.61, 36.56], [-10.71, 1.13, 36.53], [-12.47, 1.13, 34.58], [-10.72, -0.62, 33.91], [-12.48, -0.6, 32.26], [-10.77, -2.36, 31.87], [-8.96, 1.13, 43.33], [-7.2, -0.62, 43.31], [-8.96, -0.62, 41.28], [-7.2, 1.12, 40.78], [-8.96, 4.61, 39.16], [-7.2, -0.61, 38.53], [-8.96, -0.61, 36.56], [-7.2, 1.13, 36.54], [-8.95, 1.13, 34.58], [-7.19, -0.62, 33.91], [-8.96, -0.62, 32.25], [-7.23, 4.6, 31.89], [-5.44, 1.13, 43.33], [-3.68, -0.62, 43.31], [-5.44, -0.62, 41.28], [-3.68, 1.12, 40.78], [-5.44, 4.61, 39.16], [-3.68, -0.61, 38.53], [-5.44, -0.61, 36.56], [-3.68, 1.13, 36.54], [-5.43, 1.13, 34.59], [-3.67, -0.61, 33.91], [-5.43, -0.64, 32.26], [-3.69, 4.6, 31.89], [-1.92, 1.13, 43.33], [-0.16, 6.35, 43.31], [-1.92, 6.35, 41.28], [-0.16, 1.12, 40.78], [-1.92, 4.61, 39.16], [-0.16, 6.35, 38.53], [-1.92, 6.35, 36.57], [-0.16, 1.13, 36.54], [-1.92, 1.13, 34.59], [-0.16, 6.36, 33.91], [-1.92, 6.32, 32.27], [-0.15, 4.6, 31.89], [-12.48, -2.36, 43.33], [-10.72, 2.87, 43.31], [-12.48, 2.87, 41.28], [-10.72, -2.36, 40.78], [-12.48, 1.13, 39.16], [-10.72, 2.87, 38.53], [-12.47, 2.87, 36.56], [-10.72, -2.35, 36.54], [-12.48, -2.36, 34.59], [-10.72, 2.87, 33.91], [-12.48, 2.84, 32.26], [-10.68, 1.12, 31.89]], "relaxed_positions_A": [[-10.05, 3.49, 7.07], [-12.06, 2.33, 8.35], [-12.07, 2.32, 11.14], [-8.04, 0.0, 12.41], [-12.07, 2.32, 15.52], [-10.06, 1.16, 16.79], [-10.06, 1.16, 19.57], [-12.07, 2.32, 20.85], [-10.06, 1.16, 23.95], [-12.09, 0.0, 25.21], [-14.75, 3.15, 27.9], [-10.04, 1.03, 29.28], [-6.03, 3.49, 7.07], [-8.04, 2.33, 8.35], [-8.04, 2.32, 11.14], [-4.02, 0.0, 12.41], [-8.04, 2.32, 15.52], [-6.03, 1.16, 16.79], [-6.03, 1.16, 19.57], [-8.04, 2.32, 20.85], [-6.03, 1.16, 23.95], [-8.04, 0.01, 25.2], [-10.13, 3.38, 28.03], [-5.94, 1.02, 29.41], [-8.04, 0.01, 7.07], [-10.05, -1.15, 8.35], [-10.06, -1.16, 11.14], [-6.03, 3.48, 12.41], [-10.06, -1.16, 15.52], [-8.04, 4.64, 16.79], [-8.04, 4.64, 19.57], [-10.06, -1.16, 20.85], [-8.04, 4.64, 23.95], [-10.05, 3.49, 25.21], [-12.05, -0.21, 28.02], [-7.95, 4.51, 29.29], [-2.01, 3.49, 7.07], [-4.02, 2.33, 8.35], [-4.02, 2.32, 11.14], [0.0, 0.0, 12.41], [-4.02, 2.32, 15.52], [-2.01, 1.16, 16.79], [-2.01, 1.16, 19.57], [-4.02, 2.32, 20.85], [-2.01, 1.16, 23.95], [-4.06, 0.01, 25.22], [-5.96, 3.28, 28.0], [-1.9, 1.18, 29.97], [-4.02, 0.01, 7.07], [-6.03, -1.15, 8.35], [-6.03, -1.16, 11.14], [-2.01, 3.48, 12.41], [-6.03, -1.16, 15.52], [-4.02, 4.64, 16.79], [-4.02, 4.64, 19.57], [-6.03, -1.16, 20.85], [-4.02, 4.64, 23.95], [-6.01, 3.48, 25.2], [-7.89, -0.12, 28.01], [-3.96, 4.46, 29.32], [-12.06, 0.01, 7.07], [-14.07, -1.15, 8.35], [0.0, 2.32, 11.14], [-10.06, 3.48, 12.41], [0.0, 2.32, 15.52], [-12.07, -2.32, 16.79], [-12.07, -2.32, 19.57], [0.0, 2.32, 20.85], [-12.07, -2.32, 23.95], [0.03, 0.02, 25.23], [-1.96, 3.13, 28.06], [-12.04, -2.44, 29.45], [-14.07, -3.48, 7.07], [-2.01, 5.81, 8.35], [-2.01, 5.81, 11.14], [-12.07, 0.0, 12.41], [-2.01, 5.81, 15.52], [-14.08, 1.16, 16.79], [0.0, 4.64, 19.57], [-2.01, 5.81, 20.85], [0.0, 4.64, 23.95], [-2.01, 3.49, 25.25], [-3.57, -0.27, 27.95], [-14.05, 1.01, 29.31], [-8.96, 4.59, 43.41], [-7.2, 2.85, 43.4], [-8.96, 2.85, 41.37], [-7.2, 4.59, 40.87], [-8.96, 1.11, 39.24], [-7.2, 2.85, 38.61], [-8.96, 2.85, 36.62], [-7.2, 4.59, 36.6], [-8.96, 4.59, 34.63], [-7.21, 2.85, 33.92], [-8.96, 2.84, 32.26], [-7.14, 1.11, 31.84], [-5.44, 4.59, 43.41], [-3.68, 2.85, 43.4], [-5.44, 2.85, 41.37], [-3.68, 4.59, 40.87], [-5.44, 1.11, 39.24], [-3.68, 2.85, 38.61], [-5.44, 2.85, 36.62], [-3.68, 4.59, 36.61], [-5.45, 4.59, 34.63], [-3.68, 2.85, 33.96], [-5.43, 2.86, 32.34], [-3.65, 1.1, 31.91], [-1.92, 4.59, 43.41], [-0.16, 2.85, 43.4], [-1.92, 2.85, 41.37], [-0.16, 4.59, 40.87], [-1.92, 1.11, 39.24], [-0.16, 2.85, 38.61], [-1.92, 2.85, 36.63], [-0.15, 4.59, 36.61], [-1.92, 4.59, 34.64], [-0.16, 2.86, 33.96], [-1.92, 2.89, 32.33], [-0.17, 1.1, 31.91], [-12.48, 1.11, 43.41], [-10.72, -0.64, 43.4], [-12.48, -0.64, 41.37], [-10.72, 1.11, 40.87], [-12.48, -2.38, 39.24], [-10.71, -0.63, 38.61], [-12.47, -0.64, 36.62], [-10.71, 1.11, 36.6], [-12.46, 1.11, 34.63], [-10.7, -0.64, 33.92], [-12.48, -0.61, 32.34], [-10.76, -2.37, 31.83], [-8.96, 1.11, 43.41], [-7.2, -0.64, 43.4], [-8.96, -0.64, 41.37], [-7.2, 1.11, 40.87], [-8.96, 4.59, 39.24], [-7.2, -0.63, 38.61], [-8.95, -0.63, 36.62], [-7.2, 1.11, 36.6], [-8.95, 1.11, 34.63], [-7.2, -0.63, 33.92], [-8.95, -0.63, 32.27], [-7.23, 4.59, 31.86], [-5.44, 1.11, 43.41], [-3.68, -0.64, 43.4], [-5.44, -0.64, 41.37], [-3.68, 1.11, 40.87], [-5.44, 4.59, 39.24], [-3.68, -0.63, 38.61], [-5.44, -0.63, 36.62], [-3.68, 1.11, 36.61], [-5.44, 1.11, 34.64], [-3.68, -0.64, 33.97], [-5.43, -0.66, 32.33], [-3.68, 4.58, 31.91], [-1.92, 1.11, 43.41], [-0.16, 6.33, 43.4], [-1.92, 6.33, 41.37], [-0.16, 1.11, 40.87], [-1.92, 4.59, 39.24], [-0.16, 6.33, 38.61], [-1.92, 6.33, 36.63], [-0.15, 1.11, 36.61], [-1.91, 1.1, 34.65], [-0.15, 6.32, 33.97], [-1.92, 6.29, 32.36], [-0.16, 4.58, 31.9], [-12.48, -2.37, 43.41], [-10.72, 2.85, 43.4], [-12.48, 2.85, 41.37], [-10.72, -2.38, 40.87], [-12.48, 1.11, 39.24], [-10.71, 2.85, 38.61], [-12.47, 2.85, 36.62], [-10.71, -2.38, 36.6], [-12.47, -2.37, 34.64], [-10.7, 2.85, 33.92], [-12.47, 2.82, 32.32], [-10.68, 1.1, 31.87]], "largest_force_eV_per_A": 0.065}, "notes_on_the_results": {"warnings": ["The Fermi level has reached r²SCAN's own conduction band, whose carriers hold it back, so the barriers are less sure. The edges are read just behind the relaxed atoms."]}, "run_times": ["structure search with the learned potential PET-MAD and D3 (180 atoms): 264 s on 16 vCPUs (AMD EPYC).", "r²SCAN+rVV10 potentials and edges of a bulk crystal in our DFT code (4 atoms): 8 s on 16 vCPUs (Intel Xeon).", "HSE06 band edges of a bulk crystal in our DFT code (4 atoms): 13 s on 16 vCPUs (AMD EPYC).", "r²SCAN+rVV10 relaxation of a slab in our DFT code, 7 runs (84 to 180 atoms): 83 to 3,520 s each on 16 vCPUs (AMD EPYC, Intel Xeon).", "r²SCAN+rVV10 single point of a slab in our DFT code, 7 runs (84 to 180 atoms): 49 to 561 s each on 16 vCPUs (AMD EPYC, Intel Xeon)."]}